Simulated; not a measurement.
{"title": "Diffusion of F through NiSi, as an interstitial", "series": ["F in silicides, between the sites", "Light impurities in NiSi, between the sites"], "method": "Plane-wave PAW DFT in VASP 6.6.1, in a neutral periodic cell of the ideal crystal, of fixed size, with no spin–orbit coupling. The supercells have no spin, though PBEsol tested the guest's main structures for a moment. The learned potentials PET-MAD-S 1.6 and PET-OMAD-S 1.0 proposed structures and shaped the optimiser's steps, and give none of the values. r²SCAN relaxed them with quicker settings: a coarse 2×2×2 k-mesh, a smearing of 0.2 eV, a cutoff of 400 eV, and softer PAW datasets, some with fewer semicore shells. Those also gave the guest's force constants, by central differences with the host held still. Its final energies are single points at 500 eV, with the recommended or harder datasets, on a 5×5×5 mesh in the coarse mesh's density (Harris's energy), extrapolated from a smearing of 0.1 eV to none. For those each structure was given any symmetry that it had within 0.1 Å, and stretched to those datasets' lattice, which was relaxed at 800 eV. r²SCAN+rVV10, PBEsol and RPBE gave single points at those structures on the coarse mesh, stretched to each one's own lattice (for r²SCAN+rVV10 only to first order, by the pressure), and take r²SCAN's correction for the mesh and its force constants. Each relaxed its own gases and elements.", "search": "Between them the potentials found 41 forms and tried 154 paths. r²SCAN's runs on those that could matter numbered 63 for single points, 6 for relaxations and 12 for searches for saddles. Each new saddle that converged was followed down to its ends. Twenty random cases were searched again, harder and from another seed but with the same potentials. They gave no path that was over 0.02 eV (1%) lower. The guest may push out a host atom that stays near, but the crystal has no other defect. In a real film, grain boundaries are often much faster than the lattice.", "definitions": "A migration barrier is the highest saddle of the lowest path found on which the guest can travel without end in those directions, over its lowest form. Directions are on the conventional cell's three axes. The diffusivity is a lone interstitial's, from harmonic transition-state theory for each hop found, summed over the crystal's network of them. It counts only the guest's own vibrations, and leaves out the host's, tunnelling, recrossing, expansion, melting and changes of phase. The theory fails where a barrier is under a few kT, and an error of 0.1 eV is 0.75 decades at 400 °C. The activation energy and D₀ are those of the tangent to ln D against 1/kT. The permeability is the interstitials' steady flux times a film's thickness, with 1 bar of each named gas on one side and no guest on the other. It assumes a dilute solution, surfaces in equilibrium with the gases, and that no compound of the guest forms, so under a reactive gas it's only a coefficient, to be scaled down to the guest's real activity. A relaxation volume is the defect's swelling of the crystal at a fixed shape: the rise in the cell's pressure times its volume, over the bulk modulus for an even scaling of the perfect crystal. A free crystal's can differ much where the crystal is anisotropic or its atoms shift under pressure, and a small one even in sign. The strain energy is roughly what the even swelling would release, and hasn't been taken off.", "known_errors": "We found no sound measurement for this sort of guest and host, so these values are unchecked. In tests, a still finer mesh moved barriers by up to 0.04 eV (3%) in eight cases, harder datasets at 600 eV by up to 0.01 eV (1%) in six, and a self-consistent density by as much in five. The fine mesh's own correction can be 0.2 eV (about 10%), so the path that the coarse one chose may not be quite the lowest. The cell's size wasn't tested. Relaxation volumes come from the coarse mesh, and were up to 12% off for five interstitials, and probably about 20% for copper's vacancy, though one doubtful test gave 50%. A hop that seemed to lie well under the highest had only one single point, which can miss its top.", "host": {"name": "NiSi", "structure": "MnP type", "space_group": "Pnma (62)", "r²SCAN lattice constants, Å": [5.109, 3.343, 5.572], "r²SCAN bulk modulus, under a uniform stretch with no relaxation, GPa": 191, "supercell": "96 sites, about 11 Å or more from their images", "formation energy, eV per atom": {"r²SCAN": -0.48, "r²SCAN+rVV10": -0.49, "PBEsol": -0.59, "RPBE": -0.47}, "r²SCAN mean Bader charges, e": {"Ni": -0.55, "Si": 0.55}}, "traps": "In r²SCAN, the Ni vacancy binds this guest by 1.85 eV. In r²SCAN, the Si vacancy binds this guest by 2.44 eV. With vacancies in equilibrium, r²SCAN has at most about 10^-6 of the guests as interstitials at 400 °C. So a measured diffusivity would be that much lower, unless the guest moves faster with vacancies, which wasn't calculated. Such traps lower the effective diffusivity, but not the steady permeation by interstitials.", "values": {"migration barrier along [0 1 0], eV": {"static": {"r²SCAN": 0.69, "r²SCAN+rVV10": 0.66, "PBEsol": 0.48, "RPBE": 0.62}, "with zero-point energies": {"r²SCAN": 0.66, "r²SCAN+rVV10": 0.63, "PBEsol": 0.44, "RPBE": 0.59}}, "migration barrier in all three dimensions, eV": {"static": {"r²SCAN": 0.82, "r²SCAN+rVV10": 0.8, "PBEsol": 0.65, "RPBE": 0.72}, "with zero-point energies": {"r²SCAN": 0.79, "r²SCAN+rVV10": 0.77, "PBEsol": 0.62, "RPBE": 0.68}}, "agreement": "r²SCAN, r²SCAN+rVV10, PBEsol and RPBE put the lowest static barrier from 0.48 to 0.69 eV, a spread of 30% of r²SCAN's value.", "diffusivity in the fastest direction": {"direction, in r²SCAN at 400 °C": "along [0 1 0]", "log₁₀ D, with D in m²/s": {"100 °C": {"r²SCAN": -15.9, "r²SCAN+rVV10": -15.5, "PBEsol": -13.1, "RPBE": -15.0}, "400 °C": {"r²SCAN": -11.7, "r²SCAN+rVV10": -11.5, "PBEsol": -10.2, "RPBE": -11.2}, "800 °C": {"r²SCAN": -9.8, "r²SCAN+rVV10": -9.7, "PBEsol": -8.9, "RPBE": -9.5}}, "activation energy at 400 °C, eV": {"r²SCAN": 0.68, "r²SCAN+rVV10": 0.65, "PBEsol": 0.48, "RPBE": 0.62}, "log₁₀ D₀ at 400 °C, with D₀ in m²/s": {"r²SCAN": -6.6, "r²SCAN+rVV10": -6.6, "PBEsol": -6.7, "RPBE": -6.6}}, "diffusivity in the slowest direction": {"direction, in r²SCAN at 400 °C": "along [1 0 0]", "log₁₀ D, with D in m²/s": {"100 °C": {"r²SCAN": -17.4, "r²SCAN+rVV10": -17.2, "PBEsol": -15.2, "RPBE": -16.0}, "400 °C": {"r²SCAN": -12.6, "r²SCAN+rVV10": -12.5, "PBEsol": -11.4, "RPBE": -11.9}, "800 °C": {"r²SCAN": -10.4, "r²SCAN+rVV10": -10.4, "PBEsol": -9.7, "RPBE": -10.0}}, "activation energy at 400 °C, eV": {"r²SCAN": 0.79, "r²SCAN+rVV10": 0.77, "PBEsol": 0.63, "RPBE": 0.69}, "log₁₀ D₀ at 400 °C, with D₀ in m²/s": {"r²SCAN": -6.7, "r²SCAN+rVV10": -6.7, "PBEsol": -6.7, "RPBE": -6.7}}, "log₁₀ of the permeability in the fastest direction, in atoms m⁻¹ s⁻¹": {"under F₂": {"100 °C": {"r²SCAN": 1.1, "r²SCAN+rVV10": 1.7, "PBEsol": -0.3, "RPBE": -2.1}, "400 °C": {"r²SCAN": 8.7, "r²SCAN+rVV10": 9.0, "PBEsol": 7.9, "RPBE": 6.9}, "800 °C": {"r²SCAN": 12.3, "r²SCAN+rVV10": 12.5, "PBEsol": 11.8, "RPBE": 11.2}}, "under HF and H₂": {"100 °C": {"r²SCAN": -36.3, "r²SCAN+rVV10": -35.7, "PBEsol": -37.4, "RPBE": -37.9}, "400 °C": {"r²SCAN": -12.2, "r²SCAN+rVV10": -11.8, "PBEsol": -12.8, "RPBE": -13.0}, "800 °C": {"r²SCAN": -0.9, "r²SCAN+rVV10": -0.6, "PBEsol": -1.3, "RPBE": -1.4}}}}, "the lowest form, in r²SCAN": {"form": "The guest lies 0.78 Å from the nearest site, which is one of Si. Site with no atom of its own within 0.7 Å: Si (0.8 Å from the guest). An atom of Si (1.6 Å from the guest) lies off the sites, or shares one.", "guest's nearest atoms' distances, Å": {"Si": [1.64], "Ni": [2.0, 2.12]}, "guest's Bader charge, e": -0.91, "guest's Bader volume, Å³": 8.9, "quanta of the guest's vibrations, meV": [23, 34, 77], "relaxation volume, Å³": 14.6, "strain energy of the fixed cell, eV": 0.11, "atoms around the guest (x y z from it, Å)": "Si -0.03 -1.36 -0.91; Ni 1.21 1.31 0.90; Ni -1.66 1.30 0.16; Si -0.65 1.18 2.32; Si 1.94 1.14 -1.48; Ni 1.06 -2.45 0.78; Si 0.08 2.77 -0.50; Ni -1.72 -0.72 -2.17; Si -2.50 -0.57 1.30; Ni -1.67 -2.38 0.09; Ni 0.95 -0.60 -2.77; Si 2.60 -0.60 1.35; Ni 0.93 -0.57 2.86; Si -0.65 -2.27 2.26; Si 2.03 -2.29 -1.51"}, "the highest saddle for travel along [0 1 0], in r²SCAN": {"on a hop in which": "the guest moves 2.83 Å, an atom of Si moves 1.1 Å and an atom of Si moves 1.1 Å", "form": "The guest lies 1.32 Å from the nearest site, which is one of Si.", "guest's nearest atoms' distances, Å": {"Si": [1.77, 1.77], "Ni": [2.23, 2.23]}, "guest's Bader charge, e": -1.01, "guest's Bader volume, Å³": 8.7, "quanta of the guest's vibrations across the path, meV": [22, 47], "relaxation volume, Å³": 12.3, "strain energy of the fixed cell, eV": 0.08, "atoms around the guest (x y z from it, Å)": "Si 1.26 -0.87 0.89; Si -1.26 0.87 -0.89; Ni -0.01 -0.99 -2.00; Ni 0.01 0.99 2.00; Si 0.92 2.54 0.51; Si -0.92 -2.54 -0.51; Ni 2.60 -0.85 -1.02; Ni -2.60 0.85 1.02; Ni 2.57 0.90 1.11; Ni -2.57 -0.90 -1.11; Si 1.62 0.78 -2.34; Si -1.62 -0.78 2.34; Ni 0.02 2.51 -1.73; Ni -0.02 -2.51 1.73"}, "the highest saddle for travel in all three dimensions, in r²SCAN": {"on a hop in which": "the guest moves 2.19 Å", "form": "The guest lies 1.59 Å from the nearest site, which is one of Si.", "guest's nearest atoms' distances, Å": {"Si": [1.76, 2.02], "Ni": [2.13, 2.13]}, "guest's Bader charge, e": -0.98, "guest's Bader volume, Å³": 8.7, "quanta of the guest's vibrations across the path, meV": [28, 42], "relaxation volume, Å³": 13.7, "strain energy of the fixed cell, eV": 0.1, "atoms around the guest (x y z from it, Å)": "Si -1.07 0.00 1.39; Si 1.91 0.00 -0.65; Ni 0.00 -2.13 0.07; Ni 0.00 2.13 0.07; Ni -0.03 0.00 -2.30; Si -1.63 -1.75 -1.51; Si -1.63 1.75 -1.51; Si 0.87 -1.75 2.23; Si 0.87 1.75 2.23; Ni -2.53 -1.70 0.71; Ni -2.53 1.70 0.71; Ni 2.57 -1.69 0.69; Ni 2.57 1.69 0.69; Ni -0.07 0.00 3.43; Si -3.42 0.00 -0.57"}, "path": {"about": "These hops can be repeated without end, with any steps between forms that differ by under 0.35 Å, which are taken to have no barrier and aren't listed. Energies here are r²SCAN's with the quicker settings, which can be 0.1 eV or more off, over form A, which is the lowest. A form with no energy wasn't fully relaxed in DFT, and its shape may be a learned potential's.", "forms": {"A": {"energy, eV": 0.0, "form": "The guest lies 0.78 Å from the nearest site, which is one of Si. Site with no atom of its own within 0.7 Å: Si (0.8 Å from the guest). An atom of Si (1.6 Å from the guest) lies off the sites, or shares one.", "guest's nearest atoms' distances, Å": {"Si": [1.64], "Ni": [2.0, 2.12]}}, "B": {"energy, eV": 0.14, "form": "The guest is on a site of Si, 0.64 Å from its centre. An atom of Si (1.7 Å from the guest) lies off the sites, or shares one.", "guest's nearest atoms' distances, Å": {"Si": [1.68], "Ni": [2.04, 2.12]}}}, "hops": [{"from": "A", "to": "B", "in which": "the guest moves 2.51 Å and an atom of Si moves 1.05 Å", "top, eV": 0.59}, {"from": "B", "to": "B", "in which": "the guest moves 2.83 Å, an atom of Si moves 1.1 Å and an atom of Si moves 1.1 Å", "top, eV": 0.65}, {"from": "B", "to": "A", "in which": "the guest moves 2.51 Å and an atom of Si moves 1.05 Å", "top, eV": 0.59}]}, "run_times": ["a perfect crystal, relaxed in r²SCAN in VASP, 4 runs (1 to 8 atoms): 64 to 976 s each on 32 vCPUs (AMD EPYC, Intel Xeon).", "a perfect crystal, relaxed in PBEsol in VASP, 3 runs (1 to 8 atoms): 35 to 882 s each on 32 vCPUs (AMD EPYC, Intel Xeon).", "a perfect crystal, relaxed in RPBE in VASP, 3 runs (1 to 8 atoms): 33 to 1,000 s each on 32 vCPUs (AMD EPYC, Intel Xeon).", "a perfect crystal, relaxed in r²SCAN+rVV10 in VASP, 3 runs (1 to 8 atoms): 77 to 1,468 s each on 32 vCPUs (AMD EPYC, Intel Xeon).", "a reference gas, relaxed in r²SCAN in VASP, with its vibrations, 3 runs (2 atoms): 197 to 355 s each on 16 vCPUs (AMD EPYC, Intel Xeon).", "a reference gas, relaxed in PBEsol in VASP, with its vibrations, 3 runs (2 atoms): 142 to 195 s each on 16 vCPUs (AMD EPYC, Intel Xeon).", "a reference gas, relaxed in RPBE in VASP, with its vibrations, 3 runs (2 atoms): 90 to 153 s each on 16 vCPUs (AMD EPYC).", "a reference gas, relaxed in r²SCAN+rVV10 in VASP, with its vibrations, 3 runs (2 atoms): 550 to 829 s each on 16 vCPUs (AMD EPYC).", "single points in r²SCAN and r²SCAN+rVV10 in VASP, with Bader charges by critic2, and r²SCAN's levels on the fine mesh, 10 runs (96 to 97 atoms): 2,354 to 4,247 s each on 32 vCPUs (AMD EPYC, Intel Xeon).", "a PBEsol single point in VASP, on the coarse mesh, 10 runs (96 to 97 atoms): 425 to 569 s each on 16 vCPUs (AMD EPYC, Intel Xeon).", "a RPBE single point in VASP, on the coarse mesh, 10 runs (96 to 97 atoms): 442 to 817 s each on 16 vCPUs (AMD EPYC, Intel Xeon).", "a search for forms and paths with the learned potential PET-MAD-S 1.6, which only proposes structures (97 atoms): 1,233 s on 8 vCPUs (Intel Xeon).", "a search for forms and paths with the learned potential PET-OMAD-S 1.0, which only proposes structures (97 atoms): 1,310 s on 8 vCPUs (Intel Xeon).", "the choice of the next runs, with any further paths from the learned potential PET-MAD-S 1.6, 10 runs: 2 to 26 s each on 4 vCPUs (AMD EPYC, Intel Xeon).", "a r²SCAN single point in VASP, to screen a proposed structure, 63 runs (97 atoms): 435 to 1,152 s each on 16 vCPUs (AMD EPYC, Intel Xeon).", "a r²SCAN relaxation in VASP, with the guest's force constants, 6 runs (97 atoms): 1,145 to 4,616 s each on 32 vCPUs (AMD EPYC, Intel Xeon).", "a r²SCAN search for a saddle in VASP, with the guest's force constants and a descent to its ends, 11 runs (97 atoms): 1,914 to 8,066 s each on 32 vCPUs (AMD EPYC, Intel Xeon).", "a r²SCAN search for a saddle in VASP, from an elastic band, with the guest's force constants and a descent to its ends (97 atoms): 3,194 s on 32 vCPUs (AMD EPYC).", "PBEsol single points in VASP, with and without spin, 2 runs (97 atoms): 1,035 to 1,204 s each on 16 vCPUs (AMD EPYC, Intel Xeon)."]}